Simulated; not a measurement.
{"reaction": "Sc(Me-amd)Cp2 + Al(CH3)3 → Sc(CH3)Cp2 + Al(Me-amd)(CH3)2", "what": "Exchange of ligands in the gas: Me-amd on Sc changes places with CH3 on the Al of Al(CH3)3.", "abbreviations": {"Me-amd": "N,N'-dimethylacetamidinate, C4H9N2", "Cp": "cyclopentadienyl, C5H5"}, "about": "One reaction of two uncharged molecules in the gas. The first is a precursor for atomic layer or chemical vapour deposition, a fragment of one or the product of its earlier exchanges, and the other a co-reactant, etchant, by-product or radical that it may meet. Such reactions run where doses overlap, and are only analogues of those on a surface. The reaction was listed by rule, so the same pair may react faster in another way, and its molecules may never have been made. Each is taken as a monomer, though some, such as BH3 and many of Al's, dimerise. Formulas show which atoms are joined, and no multiple bonds.", "method": {"program": "PySCF 2.15.1, in Gaussian basis sets with density fitting. Elements beyond Kr have scalar-relativistic core potentials, and lighter ones no relativity.", "search": "The learned potential OrbMol-v2 searched each molecule's shapes, conformers and spins. It sought the path from random guesses with the bonds half made, and by drawing the free molecules together, and followed each saddle down on both sides. Isomers of one complex are taken to interconvert freely.", "structures": "The lowest few forms of each molecule and the lowest path's saddles were relaxed in ωB97X-D3(BJ), in def2-TZVP with def2-SVP on C and H. So were that path's intermediates, and the reactants' complex and the deepest one where the potential binds them by over 34 kJ/mol, in one whole spin. That functional also gave the harmonic vibrations (by finite differences), the dipoles, the Mayer bond orders and the Hirshfeld charges, whose free atoms are spherical, spin-restricted Hartree–Fock ones.", "energies": "Single points on those structures in def2-TZVPD, with no counterpoise correction. ωB97M-V is the main method, and each molecule has the spin that is lowest in it. Open shells are unrestricted, and so is a singlet saddle, pair's complex or molecule with a partly filled d shell, where ωB97X-D3(BJ) finds that lower. Those states were tested for stability only in that functional, from which the others start. The d⁰ molecules of Cr, Ru and Os were tested too, unless a doubt says otherwise, but are taken as open shells only where all four functionals prefer that by 8 kJ/mol or more, since exact exchange favours it. Other singlet molecules are restricted and untested. r²SCAN has no exact exchange, and usually puts barriers too low. Spin–orbit coupling is left out, but for the levels of free O, OH and halogen atoms, which are from separate first-order PBE0 runs in our DFT code.", "thermal_terms": "Ideal gases at 1 bar, of rigid rotors with unscaled harmonic vibrations, each in one conformer. The entropy of modes under about 100 cm⁻¹ is damped by Grimme's formula. All the methods share these terms.", "rates": "Transition-state theory from the free reactants over each saddle, with Eckart's tunnelling. That is in series with their meeting, as hard spheres 5 Å across, and with the products' parting, by detailed balance with such a meeting (or for a single product, with its falling apart at kT/h). They're forward rates, in the limit of high pressure, with any complex in a steady state. An error of 10 kJ/mol changes one eightfold at 300 °C. The shared entropies' error can be tenfold too, and isn't in the spread."}, "known_errors": ["Against measurements on small molecules, ωB97M-V missed three of our five marks. Its reaction enthalpies are off by 7 kJ/mol on average (8%) in 27 cases with no transition metal, which passed, and by 20 (24%) in 14 with one, which missed. Its 16 rates of abstraction are off threefold on average, which passed. Its 12 other rates are off twentyfold, and their changes between like cases by 106%, which missed. The worst are its only two of transition metals: Ti(NMe2)4 with NH3 is ten million times too slow, for no known reason, and Fe(CO)4 with H2, which changes spin, 20,000 times too fast. Its 20 activation energies are off by 7 kJ/mol (42%), which missed. In that order CCSD(T), which lacks that Ti case, is off by 6%, 16%, elevenfold, eightfold and 21%. Four more cases have no calculated rate. Nearly all the rates are of silanes and germanes, and none is of Mo, W, Ru, Rh or Ir, nor of an exchange between centres, a silylation, an addition to an oxo or a transfer of O.", "In 47 random cases with a rate, most of them small, a separate search from other random starts gave one over ten times higher in 1 (2%), by 300,000 times, and over ten times lower in 2.", "DFT refines only the potential's lowest saddle for a stage, unless that fails. "], "molecules": {"Sc(Me-amd)Cp2": {"spin": "singlet", "reacting_bonds": ["Sc–N 2.18 Å, order 0.58; summed over that group's 2 donor atoms, 1.16"], "charges_e": ["Sc +0.42"], "dipole_D": 2.59, "symmetry_number": 1}, "Al(CH3)3": {"spin": "singlet", "reacting_bonds": ["Al–C 1.96 Å, order 1.05"], "dipole_D": 0.01, "symmetry_number": 6}, "Sc(CH3)Cp2": {"spin": "singlet", "reacting_bonds": ["Sc–C 2.22 Å, order 1.03"], "charges_e": ["Sc +0.47"], "dipole_D": 1.49, "symmetry_number": 1}, "Al(Me-amd)(CH3)2": {"spin": "singlet", "reacting_bonds": ["Al–N 1.94 Å, order 0.64; summed over that group's 2 donor atoms, 1.28"], "charges_e": ["Al +0.49"], "dipole_D": 4.05, "symmetry_number": 2}}, "reaction_enthalpy_at_298_K_kJ_mol": {"ωB97M-V": 26.0, "PW6B95-D3(BJ)": 24.2, "PBE0-D3(BJ)": 24.3, "r²SCAN-D4": 25.2, "range": "1.8 kJ/mol, 7% of their mean size", "signs": "agree"}, "of_which_zero_point_kJ_mol": 1.0, "ωB97M-V_reaction_free_energy_at_1_bar_kJ_mol": {"100 °C": 25.6, "200 °C": 24.8, "300 °C": 24.0, "400 °C": 23.0}, "paths": [{"whole_spin": "singlet", "tries": 248, "path": "The lowest that one search found. A lower one may exist.", "another_search": "Those tries were in two searches, and the other's path is 1.2 powers of ten slower at 300 °C in ωB97M-V.", "stages": [{"no_barrier": "On the potential the free reactants can fall together into an intermediate with both the old and the new bonds with no barrier. ωB97X-D3(BJ) single points at 24 places on that approach, from +8 to -103 kJ/mol over those molecules in their lowest spins, show none over 4 kJ/mol, though one between two of them wouldn't show, and that functional and basis tend to bind more than ωB97M-V does."}, {"saddle_between": "an intermediate with both the old and the new bonds and the products' complex, by descents on the potential, whose saddle is like this one", "imaginary_mode_cm-1": "94i", "enthalpy_over_the_free_reactants_at_298_K_kJ_mol": {"ωB97M-V": -0.9, "PW6B95-D3(BJ)": -10.8, "PBE0-D3(BJ)": 7.7, "r²SCAN-D4": 9.3, "range": "20.1 kJ/mol, of values near zero", "signs": "differ"}, "of_which_zero_point_kJ_mol": 12.9, "entropy_at_298_K_J_mol_K": -241.3, "parting": ["Sc–N 2.28 Å, order 0.33", "Al–C 2.90 Å, order 0.18"], "forming": ["Sc–C 2.24 Å, order 1.00", "Al–N 1.94 Å, order 0.66; summed over that group's 2 donor atoms, 1.07"], "charge_on_the_first_reactants_atoms_e": 0.23, "structure_Å": "Sc 0.00 0.00 0.00; C -1.40 2.19 1.49; H -1.00 2.88 2.25; H -1.45 1.19 1.95; H -2.44 2.49 1.28; N -0.56 2.19 0.29; C -0.95 3.02 -0.73; C -2.38 3.31 -1.10; H -3.06 2.53 -0.74; H -2.47 3.38 -2.19; H -2.68 4.28 -0.68; N 0.07 3.56 -1.33; C -0.01 4.33 -2.55; H -0.65 5.21 -2.44; H -0.38 3.72 -3.39; H 1.01 4.67 -2.81; C 0.46 -0.68 2.35; H -0.38 -0.84 3.03; C 1.05 -1.66 1.52; H 0.73 -2.70 1.43; C 2.11 -1.06 0.81; H 2.75 -1.54 0.07; C 2.19 0.30 1.23; H 2.95 1.01 0.91; C 1.18 0.52 2.19; H 1.00 1.46 2.71; C -1.96 -1.52 0.25; H -2.17 -1.94 1.24; C -1.13 -2.10 -0.74; H -0.58 -3.04 -0.66; C -1.15 -1.24 -1.87; H -0.60 -1.40 -2.80; C -1.97 -0.14 -1.57; H -2.17 0.70 -2.24; C -2.49 -0.32 -0.26; H -3.17 0.35 0.26; Al 1.40 2.96 -0.05; C 1.26 0.61 -1.74; H 2.27 1.04 -1.70; H 0.73 1.05 -2.60; H 1.43 -0.46 -2.00; C 3.17 3.09 -0.92; H 3.60 4.08 -0.65; H 3.13 3.03 -2.02; H 3.91 2.34 -0.59; C 1.54 4.01 1.62; H 1.91 5.02 1.36; H 0.63 4.15 2.23; H 2.31 3.57 2.28"}], "lowest_complexes_found": [{"what": "an intermediate with both the old and the new bonds", "enthalpy_over_the_free_reactants_at_298_K_kJ_mol": {"ωB97M-V": -81.2, "PW6B95-D3(BJ)": -88.6, "PBE0-D3(BJ)": -77.1, "r²SCAN-D4": -77.8, "range": "11.5 kJ/mol, 14% of their mean size", "signs": "agree"}, "entropy_at_298_K_J_mol_K": -248.0, "parting": ["Sc–N 2.25 Å, order 0.52; summed over that group's 2 donor atoms, 0.56", "Al–C 2.07 Å, order 0.67"], "forming": ["Sc–C 2.48 Å, order 0.53", "Al–N 1.93 Å, order 0.66"], "other_bonds_between_the_two": ["Sc–H 2.20 Å, order 0.12"], "charge_on_the_first_reactants_atoms_e": 0.18}, {"what": "the reactants' complex", "enthalpy_over_the_free_reactants_at_298_K_kJ_mol": {"ωB97M-V": -79.0, "PW6B95-D3(BJ)": -77.3, "PBE0-D3(BJ)": -69.7, "r²SCAN-D4": -68.7, "range": "10.3 kJ/mol, 14% of their mean size", "signs": "agree"}, "entropy_at_298_K_J_mol_K": -228.5, "parting": ["Sc–N 2.20 Å, order 0.52; summed over that group's 2 donor atoms, 0.93", "Al–C 1.99 Å, order 1.07"], "forming": ["Sc–C 4.27 Å, order 0.00", "Al–N 2.08 Å, order 0.38"], "charge_on_the_first_reactants_atoms_e": 0.34}]}], "rates": {"°C": [100, 200, 300, 400], "log10_rate_constant_cm3_per_molecule_and_s": {"ωB97M-V": [-18.7, -18.4, -18.1, -17.9], "PW6B95-D3(BJ)": [-17.4, -17.3, -17.2, -17.1], "PBE0-D3(BJ)": [-19.9, -19.4, -18.9, -18.6], "r²SCAN-D4": [-20.2, -19.5, -19.1, -18.7], "range": [2.8, 2.2, 1.9, 1.6]}, "ωB97M-V_log10_chance_per_collision": [-9.2, -8.9, -8.7, -8.5], "ωB97M-V_limited_at_300_°C_by": "a saddle", "ωB97M-V_tunnelling_factor_at_the_highest_saddle": [1.0, 1.0, 1.0, 1.0]}, "doubts": ["Some of these results are doubtful; see the notes after them."], "notes_on_the_results": {"doubts": ["Its highest saddle lies below the free reactants in electronic energy, where transition-state theory overstates the rate."]}, "run_times": ["search over shapes, conformers and spins, with the learned potential OrbMol-v2, 2 runs (25 to 36 atoms): 142 to 373 s each on 16 vCPUs (AMD EPYC).", "ωB97X-D3(BJ) relaxations and vibrations, and single points in four functionals, in PySCF (36 atoms): 10,709 s on 16 vCPUs (AMD EPYC).", "search over shapes, conformers and spins, with the learned potential OrbMol-v2, 2 runs (13 to 24 atoms): 26 to 72 s each on 4 vCPUs (AMD EPYC).", "ωB97X-D3(BJ) relaxations and vibrations, and single points in four functionals, in PySCF (13 atoms): 320 s on 4 vCPUs (AMD EPYC).", "ωB97X-D3(BJ) relaxations and vibrations, and single points in four functionals, in PySCF, 2 runs (24 to 25 atoms): 1,838 to 2,194 s each on 8 vCPUs (AMD EPYC).", "search for a reaction's path, with the learned potential OrbMol-v2 (49 atoms): 6,652 s on 16 vCPUs (AMD EPYC).", "ωB97X-D3(BJ) saddle search and vibrations, and single points in four functionals, in PySCF, 2 runs (49 atoms): 13,793 to 19,197 s each on 32 vCPUs (AMD EPYC, Intel Xeon).", "a saddle search in PySCF, with no result as it passed its time limit: 60,004 s on 32 vCPUs (Intel Xeon).", "ωB97X-D3(BJ) saddle search and vibrations, and single points in four functionals, in PySCF (49 atoms): 56,217 s on 60 vCPUs (Intel Xeon).", "ωB97X-D3(BJ) relaxation of a complex, its vibrations, and single points in four functionals, in PySCF, 4 runs (49 atoms): 20,359 to 28,452 s each on 32 vCPUs (AMD EPYC, Intel Xeon).", "search for a reaction's path, with the learned potential OrbMol-v2 (49 atoms): 3,563 s on 32 vCPUs (AMD EPYC).", "ωB97X-D3(BJ) single points along a path, in PySCF (49 atoms): 3,703 s on 32 vCPUs (AMD EPYC)."]}